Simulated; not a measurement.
{"formula": "CaCoPN", "space_group": "P4/nmm", "property": "plasma frequency and Fermi velocity", "method": {"name": "r²SCAN", "program": "The DFT code and BoltzTraP2 26.3.1", "known_error": "In our tests on 28 metals, its plasma frequencies missed the measured ones by 13% in the median and were mostly too high, most of all in the magnets Fe and FeSn, at 1.7 and 2.6 times the measured."}, "notes": ["BoltzTraP2 interpolated the bands from 192 irreducible k-points. The sums over the Fermi surface are at 300 K, without spin–orbit coupling. The plasma frequency is Drude's, unscreened. All electrons are taken to have one mean free path λ, which isn't calculated. Correlations that make electrons heavier are left out."], "structure": {"origin_choice": 2, "cell": {"a": 3.612, "c": 8.065}, "sites": [["Ca", "2c", 0.25, 0.25, 0.3494], ["Co", "2a", 0.75, 0.25, 0], ["P", "2c", 0.25, 0.25, 0.8479], ["N", "2c", 0.25, 0.25, 0.6448]], "relaxed_in": "r²SCAN", "starting_structure": "a guess, made by putting other elements into another crystal's structure, and relaxing or resizing it with learned potentials"}, "values": {"plasma_frequency_eV": 2.89, "rms_fermi_velocity_1e5_m_per_s": 4.26, "resistivity_times_mean_free_path_1e-16_ohm_m2": 25.7, "lowest_plasma_frequency_eV": 2.46, "highest_plasma_frequency_eV": 3.08, "resistivity_times_mean_free_path_along_best_axis_1e-16_ohm_m2": 22.2, "resistivity_times_mean_free_path_along_worst_axis_1e-16_ohm_m2": 37.7}, "ground_state": {"method": "r²SCAN", "program": "dft", "energy_above_hull_meV_per_atom": 0, "magnetic_order": "none"}, "notes_on_the_results": {"notes": ["The plasma frequency is 3.08 eV in the ab plane and 2.46 along c, with a root mean square of 2.89. On their own k-mesh, these sums have 0.23 states per eV and atom at the Fermi level.", "The resistivity times λ is 22.2 × 10⁻¹⁶ Ω m² in the ab plane and 37.7 along c, with a harmonic mean of 25.7."]}, "run_times": {"this_property": ["r²SCAN single point with band energies, 2 runs (8 atoms, 432 k-points): 15 s (bands at 75 k-points) and 19 s (bands at 192 k-points) on 4 vCPUs (AMD EPYC).", "r²SCAN single point with band energies (8 atoms, 432 k-points, bands at 320 k-points): 9 s on 16 vCPUs (AMD EPYC).", "BoltzTraP2, band interpolation and Boltzmann transport, 2 runs (8 atoms, 3 bands): 3 s (75 irreducible k-points) and 3 s (192 irreducible k-points) on 4 vCPUs (Intel Xeon).", "Together these used 5.1 vCPU-minutes."]}}